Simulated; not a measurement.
{"series": "Adsorption of MoF6 on fluorinated crystalline oxides, beyond DFT", "what_changes": "the oxide", "about": "These values are gathered from the members' own records, and the series may have further members that aren't given here. A pair of members is compared in the methods that have both. The methods disagree on it if two put it in opposite orders, each by more than any stated margin, and it's otherwise too close to tell if one is within that margin. Signs are counted likewise. A percentage is null where the mean size is within the margin. Agreement between methods doesn't show that they're right.", "quantities": [{"quantity": "adsorption energy, in eV", "methods_and_checks": ["Plane-wave PAW DFT, with one adsorbate in a periodic slab's cell. A learned potential proposed the poses, r²SCAN+rVV10 relaxed the best, and the other functionals took its lowest structure, which they relaxed again on metals and left as it was elsewhere, so another form may be lower in them. Each value is for the lowest structure found in which the adsorbate stays whole, counted from the clean slab and the free adsorbate, and is negative for binding. A member that reacted in every start, or in effect in its lowest structure, is missing. Reactions weren't searched for and no barrier was calculated, so a member with no remark on a lower product may be only metastable too. Members can also differ in their cell, as each one's coverage shows, and unlike surfaces in their slab's thickness and in how fully they're ended. The methods beyond DFT are single points on r²SCAN+rVV10's structures. The RPA takes the whole slab and PBEsol's orbitals, and rSE adds renormalised single excitations. A CCSD(T)-corrected value is RPA+rSE's on the slab, or failing that r²SCAN+rVV10's, plus CCSD(T)'s difference from it on a capped cluster."], "members": [{"member": "fluorinated α-Al₂O₃(0001), with 15.3 bridging F per nm²", "note": "0.7 per nm²; no bond to the surface; in r²SCAN+rVV10 its class is unchecked against measurements; in RPA+rSE its class is unchecked against measurements", "RPA+rSE": -0.24, "RPA": -0.18, "r²SCAN+rVV10": -0.28, "rev-vdW-DF2": -0.18, "RPBE-D3": -0.23, "HSE06-D3": -0.34, "ωB97M-V": -0.26}, {"member": "fluorinated monoclinic HfO₂(-111), with 18.3 F per nm²", "note": "0.8 per nm²; F bonded to the surface's Hf at 2.37 Å, with 1 Hf–F bond of the slab opened; counted from a metastable form of the clean slab; in r²SCAN+rVV10 its class is unchecked against measurements; in RPA+rSE its class is unchecked against measurements", "RPA+rSE": -0.52, "RPA": -0.44, "r²SCAN+rVV10": -0.54, "rev-vdW-DF2": -0.28, "RPBE-D3": -0.21, "HSE06-D3": -0.56, "ωB97M-V": -0.51}], "agreement": {"margin": 0.05, "all methods": {"on_each_member's_sign": {"agree": 2, "disagree": 0}, "on_each_pair's_order": {"agree": 0, "disagree": 0, "too_close_to_tell": 1}}, "RPA against RPA+rSE": {"on_each_member's_sign": {"agree": 2, "disagree": 0}, "on_each_pair's_order": {"agree": 1, "disagree": 0}, "mean_difference": 0.07, "mean_absolute_difference_as_percent_of_the_mean_size": 18.4, "mean_absolute_difference_in_changes_between_members_as_percent_of_their_mean_size": 7.1}, "r²SCAN+rVV10 against RPA+rSE": {"on_each_member's_sign": {"agree": 2, "disagree": 0}, "on_each_pair's_order": {"agree": 1, "disagree": 0}, "mean_difference": -0.03, "mean_absolute_difference_as_percent_of_the_mean_size": 7.9, "mean_absolute_difference_in_changes_between_members_as_percent_of_their_mean_size": 7.1}, "rev-vdW-DF2 against RPA+rSE": {"on_each_member's_sign": {"agree": 2, "disagree": 0}, "on_each_pair's_order": {"agree": 1, "disagree": 0}, "mean_difference": 0.15, "mean_absolute_difference_as_percent_of_the_mean_size": 39.5, "mean_absolute_difference_in_changes_between_members_as_percent_of_their_mean_size": 64.3}, "RPBE-D3 against RPA+rSE": {"on_each_member's_sign": {"agree": 2, "disagree": 0}, "on_each_pair's_order": {"agree": 0, "disagree": 0, "too_close_to_tell": 1}, "mean_difference": 0.16, "mean_absolute_difference_as_percent_of_the_mean_size": 42.1, "mean_absolute_difference_in_changes_between_members_as_percent_of_their_mean_size": 107.1}, "HSE06-D3 against RPA+rSE": {"on_each_member's_sign": {"agree": 2, "disagree": 0}, "on_each_pair's_order": {"agree": 1, "disagree": 0}, "mean_difference": -0.07, "mean_absolute_difference_as_percent_of_the_mean_size": 18.4, "mean_absolute_difference_in_changes_between_members_as_percent_of_their_mean_size": 21.4}, "ωB97M-V against RPA+rSE": {"on_each_member's_sign": {"agree": 2, "disagree": 0}, "on_each_pair's_order": {"agree": 1, "disagree": 0}, "mean_difference": -0.005, "mean_absolute_difference_as_percent_of_the_mean_size": 3.9, "mean_absolute_difference_in_changes_between_members_as_percent_of_their_mean_size": 10.7}}}]}